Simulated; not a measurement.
{"material": "Fm-3m Ag(111) on Fm-3m MnS(100)", "family": "metals on semiconductors and insulators", "design": {"substrate": "MnS", "film": "Ag", "fit": 1}, "method": "One abrupt interface between two stoichiometric slabs in vacuum, at 0 K, with the film strained to the substrate. Indices are on the axes of each space group's standard setting. Each crystal was relaxed beforehand in r²SCAN+rVV10 in VASP. The learned potential PET-MAD ranked its faces and endings, and with D3 chose the arrangement, and but for magnetic metals and some other magnets set the film's thinning and inner displacements and each slab's far face, which DFT holds as they are. r²SCAN+rVV10 in our DFT code (PAW, 480 eV, dipole correction) relaxed up to 6 Å on each side of the interface, and the same atoms of each slab alone, for up to three pairs of endings. The values are those of the pair with the highest work of separation less the cost of its two cuts, which is the potential's less what the bare slabs gain in DFT. Band edges are those of the unstrained bulk crystals in HSE06, plus any spin–orbit shift from r²SCAN in VASP, lined up by the atoms' potentials in each slab's middle, and followed to the interface along any field there.", "check_against_measurements": {"summary": "The barriers were compared with published measurements on 249 pairs, whatever face was measured and with a pair's two barriers related by its measured gap, and were 0.45 eV off for electrons and 0.53 for holes (root mean square), with the largest misses on wide gaps. Their differences between two substrates under one metal beat predicting none, though for electrons only narrowly without the gaps of over 5 eV, but those between two metals on one substrate didn't: they were 0.44 eV off against 0.38, though 70% of those measured at 0.2 eV or more had the right sign. The works were compared with those of 62 pairs, mostly from liquid drops on ceramics or glass and then raised by 28% (the median by which the solid metals' calculated surface energies exceed their liquids' measured surface tensions), and were 0.76 J/m² too high on average, most of all on nitrides, SiC and diamond, and their differences were worse than predicting none (1.04 against 0.54 J/m²). The dipole is unchecked. Where two metals' barriers were calculated to differ by 0.65 eV or more, the measured difference was typically a third of that, so a ranking of metals is the calculation's, and may not hold in real contacts. The 25 electron barriers that were calculated at 0.6 eV or less, with 1.5 eV or more for holes, were 0.5 eV too low on average. About a fifth of the library was added after this comparison: most of its magnets, ordered alloys and semimetals, every crystal of over 24 atoms, and those with Pr, Nd or a noble gas. Eleven electron barriers with those metals, seven of them Cr's, were then 0.77 eV off, or 0.43 without Cr on BN, which was 2.2 eV too low. Three more were stopped unfinished.", "properties": {"electron barrier": {"bar": "missed, with an error in a change of substrate of 0.63 eV, against a bar of 0.40 and 1.31 for predicting no change", "least_change_taken_as_resolved": "0.65 eV"}, "hole barrier": {"bar": "missed, with an error in a change of substrate of 0.80 eV, against a bar of 0.40 and 1.71 for predicting no change", "least_change_taken_as_resolved": "0.8 eV"}}, "failed": {"a barrier's change between two metals on one substrate": "an error of 0.44 eV, against a bar of 0.40 and 0.38 for predicting no change", "work of separation": "an error in a change of 1.04 J/m², against a bar of 0.45 and 0.54 for predicting no change"}}, "warnings": ["HSE06 can miss a magnet's gap by over 1 eV. It makes those of iron(III)'s and chromium(III)'s oxides too wide, and those of manganese(II)'s compounds too narrow.", "Nothing tests how far the two crystals would react in time, or whether this interface could be grown. Other faces, endings or oxygen contents can give very different values."], "caution": "Some of these results are doubtful; see the notes after them.", "substrate": {"formula": "MnS", "space_group": "Fm-3m", "lattice_lengths_A": [5.145, 5.145, 5.145], "face": "(100)", "cells_in_the_ending": 1, "outer_planes_before_relaxing": "Mn₂S₂, Mn₂S₂ at 2.6 Å", "on_the_relaxed_bare_face": "each element's outermost atom lies at a depth of 0.0 Å for S and 0.2 Å for Mn", "space_group_note": "The group is that without the spins. The cell was relaxed in a magnetic order of lower symmetry.", "hse06_gap_eV": 2.82, "r2scan_rvv10_gap_without_spin_orbit_coupling_eV": 1.64, "spin_orbit_coupling_included": false, "bare_ionisation_energy_eV": 5.32, "bare_electron_affinity_eV": 2.5}, "film": {"formula": "Ag", "space_group": "Fm-3m", "lattice_lengths_A": [4.083, 4.083, 4.083], "face": "(111)", "cells_in_the_ending": 1, "outer_planes_before_relaxing": "Ag, Ag at 2.4 Å", "note": "The lattice lengths are the unstrained crystal's, and the bare levels the strained film's.", "bare_work_function_eV": 4.49}, "fit": "15 cells of Ag(111) on 4 of MnS(100), with [31-4] along [001], in 105.9 Å² and 187 atoms; the film is strained by +0.6% and −2.8% in the plane and +1.0% along its normal", "values": {"electron_barrier_eV": 1.4, "hole_barrier_eV": 1.42, "work_of_separation_J_per_m2": 0.88, "shortest_distance_across_A": 2.77, "interface_dipole_eV": 0.58}, "standard_errors": {}, "definitions": {"electron_barrier_eV": "The substrate's conduction edge less the Fermi level.", "hole_barrier_eV": "The Fermi level less the substrate's valence edge.", "work_of_separation_J_per_m2": "The energy to part the interface into two relaxed slabs, with the film still strained.", "shortest_distance_across_A": "The shortest distance between an atom of the substrate and one of the film.", "interface_dipole_eV": "How far joining raises the film's levels against the substrate's, from where a common vacuum level puts them."}, "search": ["the learned potential PET-MAD, with D3's dispersion, relaxed 32 placings, and has a work of separation of 0.81 J/m² for this one", "MnS ends, before relaxing and in one cell of its face, in Mn₂S₂, Mn₂S₂ at 2.6 Å", "the potential has no spin, and was given Mg in place of Mn"], "other_endings": [], "bonding": "shortest distance across 2.77 Å (Ag–S, the film's atom first); contacts within 1.17 times their covalent radii and 0.7 Å of both atoms' shortest: Ag–S 5.7 per nm² at 2.77–2.92 Å, Ag–Mn 12.3 per nm² at 2.90–3.22 Å", "magnetism": ["bulk MnS is antiferromagnetic, with 4.3 µB on Mn, which came lowest from 3 collinear starts in VASP's r²SCAN before it was relaxed, by 76 meV for each magnetic atom; longer and non-collinear orders weren't tried, and the real crystal's may differ", "in our DFT code's spheres, which differ from VASP's, its magnetic atoms nearest the interface have 4.2 to 4.3 µB on Mn, against 4.3 µB on Mn at the bare face; inside the slab they have 4.3 µB on Mn", "MnS's cells are counted as magnetic ones, and its slab's moments needn't cancel", "with spins started as in the bulk, the joined cell has 0.0 µB, and its parts 0.0"], "moments_of_the_structures_atoms_bohr_magnetons": [4.29, 0.03, -4.29, -0.03, 4.3, -0.01, -4.3, 0.01, 4.29, 0.0, -4.29, -0.0, 4.28, 0.0, -4.28, 0.0, 4.29, -0.0, -4.29, 0.0, 4.28, 0.01, -4.28, -0.0, 4.26, -0.01, -4.27, 0.01, 4.29, 0.03, -4.29, -0.03, 4.3, -0.01, -4.3, 0.01, 4.29, 0.0, -4.28, -0.0, 4.28, -0.0, -4.28, 0.0, 4.29, -0.0, -4.29, 0.0, 4.28, 0.0, -4.28, -0.0, 4.25, -0.01, -4.25, 0.01, 4.29, 0.03, -4.29, -0.03, 4.3, -0.01, -4.3, 0.01, 4.29, 0.0, -4.28, -0.0, 4.28, -0.0, -4.28, 0.0, 4.29, -0.0, -4.29, 0.0, 4.28, 0.0, -4.28, -0.0, 4.25, -0.01, -4.25, 0.01, 4.29, 0.03, -4.29, -0.03, 4.3, -0.01, -4.3, 0.01, 4.29, 0.0, -4.29, -0.0, 4.28, -0.0, -4.28, 0.0, 4.28, -0.0, -4.29, 0.0, 4.28, 0.0, -4.28, -0.01, 4.25, -0.01, -4.24, 0.01, -0.0, -0.0, 0.0, 0.0, 0.0, 0.0, -0.0, 0.0, 0.0, 0.0, -0.0, 0.0, 0.0, 0.0, -0.0, -0.0, 0.0, 0.0, 0.0, 0.0, -0.0, 0.0, -0.0, 0.0, 0.0, -0.0, 0.0, -0.0, -0.0, 0.0, -0.0, -0.0, -0.0, -0.0, 0.0, -0.0, 0.0, 0.0, 0.0, -0.0, -0.0, 0.0, -0.0, -0.0, 0.0, -0.0, -0.0, -0.0, -0.0, 0.0, 0.0, -0.0, 0.0, 0.0, -0.0, -0.0, -0.0, -0.0, -0.0, 0.0, -0.0, -0.0, 0.0, 0.0, -0.0, 0.0, 0.0, 0.0, 0.0, -0.0, -0.0, 0.0, -0.0, -0.0, -0.0], "structure": {"cell_A": [[7.292, 7.261, 0.0], [-7.292, 7.261, 0.0], [0.0, 0.0, 40.96]], "symbols": "Mn S Mn S Mn S Mn S Mn S Mn S Mn S Mn S Mn S Mn S Mn S Mn S Mn S Mn S Mn S Mn S Mn S Mn S Mn S Mn S Mn S Mn S Mn S Mn S Mn S Mn S Mn S Mn S Mn S Mn S Mn S Mn S Mn S Mn S Mn S Mn S Mn S Mn S Mn S Mn S Mn S Mn S Mn S Mn S Mn S Mn S Mn S Mn S Mn S Mn S Mn S Mn S Mn S Mn S Mn S Mn S Ag Ag Ag Ag Ag Ag Ag Ag Ag Ag Ag Ag Ag Ag Ag Ag Ag Ag Ag Ag Ag Ag Ag Ag Ag Ag Ag Ag Ag Ag Ag Ag Ag Ag Ag Ag Ag Ag Ag Ag Ag Ag Ag Ag Ag Ag Ag Ag Ag Ag Ag Ag Ag Ag Ag Ag Ag Ag Ag Ag Ag Ag Ag Ag Ag Ag Ag Ag Ag Ag Ag Ag Ag Ag Ag", "substrate_atoms": 112, "positions_from_the_learned_potential_A": [[-3.65, 10.83, 6.73], [-1.82, 12.64, 6.55], [3.64, 7.2, 6.73], [-1.82, 9.01, 6.55], [-1.82, 12.64, 9.17], [3.65, 7.2, 9.25], [-1.82, 9.02, 9.17], [-3.65, 10.83, 9.25], [3.65, 7.2, 11.82], [-1.82, 9.01, 11.82], [-3.65, 10.83, 11.82], [-1.82, 12.64, 11.82], [-1.82, 9.03, 14.39], [-3.65, 10.84, 14.39], [-1.82, 12.66, 14.39], [3.65, 7.21, 14.39], [-3.65, 10.86, 16.97], [-1.82, 12.68, 16.97], [3.65, 7.23, 16.97], [-1.82, 9.05, 16.97], [-1.82, 12.67, 19.55], [3.65, 7.22, 19.58], [-1.82, 9.05, 19.55], [-3.64, 10.86, 19.61], [-3.64, 7.25, 22.12], [-1.8, 9.05, 22.24], [-3.64, 10.85, 22.15], [-1.81, 12.67, 22.23], [-0.0, 3.57, 6.73], [1.82, 5.38, 6.55], [-0.0, 7.2, 6.73], [-5.47, 9.01, 6.55], [1.82, 5.38, 9.17], [-0.0, 7.2, 9.25], [-5.47, 9.02, 9.17], [-0.0, 3.57, 9.25], [0.0, 7.2, 11.82], [-5.47, 9.01, 11.82], [0.0, 3.57, 11.82], [1.82, 5.38, 11.82], [-5.47, 9.03, 14.39], [0.0, 3.58, 14.39], [1.82, 5.4, 14.39], [0.0, 7.21, 14.39], [0.0, 3.6, 16.97], [1.82, 5.41, 16.97], [-0.0, 7.23, 16.97], [-5.47, 9.05, 16.97], [1.82, 5.41, 19.54], [0.0, 7.23, 19.59], [-5.47, 9.05, 19.55], [0.0, 3.6, 19.59], [-0.01, 14.49, 22.12], [-5.48, 9.05, 22.24], [-0.02, 3.6, 22.12], [1.82, 5.41, 22.24], [-0.0, 10.83, 6.73], [1.82, 12.64, 6.55], [-0.0, 14.46, 6.73], [1.82, 9.01, 6.55], [1.82, 12.64, 9.17], [-0.0, 14.46, 9.25], [1.82, 9.02, 9.17], [-0.0, 10.83, 9.25], [-0.0, 14.46, 11.82], [1.82, 9.01, 11.82], [0.0, 10.83, 11.82], [1.82, 12.64, 11.82], [1.82, 9.03, 14.39], [-0.0, 10.84, 14.39], [1.82, 12.66, 14.39], [-0.0, 14.48, 14.39], [-0.0, 10.86, 16.97], [1.82, 12.68, 16.97], [-0.0, 14.49, 16.97], [1.82, 9.05, 16.97], [1.82, 12.68, 19.54], [0.0, 14.49, 19.59], [1.82, 9.05, 19.54], [-0.0, 10.86, 19.59], [0.01, 7.23, 22.12], [1.84, 9.04, 22.2], [0.03, 10.86, 22.12], [1.83, 12.68, 22.21], [3.64, 10.83, 6.73], [-1.82, 5.38, 6.55], [-3.65, 7.2, 6.73], [5.47, 9.01, 6.55], [-1.82, 5.38, 9.17], [-3.65, 7.2, 9.25], [5.47, 9.02, 9.17], [3.65, 10.83, 9.25], [-3.65, 7.2, 11.82], [5.47, 9.01, 11.82], [3.65, 10.83, 11.82], [-1.82, 5.38, 11.82], [5.47, 9.03, 14.39], [3.65, 10.84, 14.39], [-1.82, 5.4, 14.39], [-3.65, 7.21, 14.39], [3.65, 10.86, 16.97], [-1.82, 5.41, 16.97], [-3.65, 7.23, 16.97], [5.47, 9.05, 16.97], [-1.82, 5.42, 19.54], [-3.65, 7.24, 19.6], [5.47, 9.05, 19.54], [3.65, 10.86, 19.57], [3.65, 7.21, 22.1], [5.45, 9.05, 22.2], [3.64, 10.87, 22.08], [-1.83, 5.41, 22.22], [-2.99, 4.92, 34.41], [-3.76, 6.37, 32.02], [-4.54, 4.92, 29.66], [-2.85, 4.93, 27.34], [-3.62, 6.36, 25.0], [-0.55, 3.47, 34.41], [-1.33, 4.92, 32.02], [-2.11, 3.47, 29.66], [-0.44, 3.47, 27.24], [-1.19, 4.92, 24.87], [1.88, 2.02, 34.41], [1.1, 3.47, 32.02], [0.33, 2.02, 29.66], [2.0, 2.01, 27.31], [1.24, 3.47, 24.94], [1.88, 10.73, 34.41], [1.1, 12.18, 32.02], [0.33, 10.73, 29.66], [1.98, 10.73, 27.3], [1.24, 12.18, 24.88], [4.31, 9.28, 34.41], [3.53, 10.73, 32.02], [2.76, 9.28, 29.66], [4.45, 9.28, 27.35], [3.68, 10.73, 25.07], [-0.55, 0.56, 34.41], [-1.33, 2.02, 32.02], [5.19, 7.83, 29.66], [-0.44, 0.57, 27.25], [-1.19, 2.02, 24.85], [-5.42, 6.37, 34.41], [-6.19, 7.82, 32.02], [0.33, 13.63, 29.66], [-5.31, 6.37, 27.3], [-6.06, 7.82, 24.91], [-0.55, 9.28, 34.41], [-1.33, 10.73, 32.02], [-2.11, 9.28, 29.66], [-0.43, 9.28, 27.28], [-1.2, 10.73, 24.93], [1.88, 7.82, 34.41], [1.1, 9.28, 32.02], [0.33, 7.83, 29.66], [1.98, 7.83, 27.29], [1.24, 9.28, 24.87], [4.31, 6.37, 34.41], [3.53, 7.82, 32.02], [2.76, 6.37, 29.66], [4.44, 6.36, 27.31], [3.68, 7.84, 25.04], [-0.55, 12.18, 34.41], [5.96, 6.37, 32.02], [-2.11, 12.18, 29.66], [-0.43, 12.19, 27.27], [6.09, 6.37, 24.9], [-0.55, 6.37, 34.41], [-1.33, 7.82, 32.02], [-2.11, 6.37, 29.66], [-0.43, 6.37, 27.25], [-1.2, 7.83, 24.92], [1.88, 4.92, 34.41], [1.1, 6.37, 32.02], [0.33, 4.92, 29.66], [1.99, 4.93, 27.3], [1.24, 6.38, 24.89], [-2.99, 10.73, 34.41], [3.53, 4.92, 32.02], [2.76, 3.47, 29.66], [-2.87, 10.73, 27.29], [3.67, 4.93, 24.94], [-2.99, 7.82, 34.41], [-3.76, 9.28, 32.02], [-4.54, 7.83, 29.66], [-2.86, 7.84, 27.3], [-3.63, 9.27, 24.91]], "relaxed_positions_A": [[-3.65, 10.83, 6.73], [-1.82, 12.64, 6.55], [3.64, 7.2, 6.73], [-1.82, 9.01, 6.55], [-1.82, 12.64, 9.17], [3.65, 7.2, 9.25], [-1.82, 9.02, 9.17], [-3.65, 10.83, 9.25], [3.65, 7.2, 11.82], [-1.82, 9.01, 11.82], [-3.65, 10.83, 11.82], [-1.82, 12.64, 11.82], [-1.82, 9.03, 14.39], [-3.65, 10.84, 14.39], [-1.82, 12.66, 14.39], [3.65, 7.21, 14.39], [-3.65, 10.86, 16.97], [-1.82, 12.68, 16.97], [3.65, 7.23, 16.97], [-1.82, 9.05, 16.97], [-1.82, 12.67, 19.59], [3.65, 7.22, 19.56], [-1.82, 9.04, 19.59], [-3.65, 10.86, 19.59], [-3.65, 7.27, 22.15], [-1.8, 9.05, 22.17], [-3.64, 10.88, 22.18], [-1.82, 12.69, 22.17], [-0.0, 3.57, 6.73], [1.82, 5.38, 6.55], [-0.0, 7.2, 6.73], [-5.47, 9.01, 6.55], [1.82, 5.38, 9.17], [-0.0, 7.2, 9.25], [-5.47, 9.02, 9.17], [-0.0, 3.57, 9.25], [0.0, 7.2, 11.82], [-5.47, 9.01, 11.82], [0.0, 3.57, 11.82], [1.82, 5.38, 11.82], [-5.47, 9.03, 14.39], [0.0, 3.58, 14.39], [1.82, 5.4, 14.39], [0.0, 7.21, 14.39], [0.0, 3.6, 16.97], [1.82, 5.41, 16.97], [0.0, 7.23, 16.97], [-5.47, 9.05, 16.97], [1.82, 5.41, 19.59], [-0.0, 7.22, 19.56], [-5.47, 9.04, 19.59], [0.0, 3.59, 19.57], [-0.01, 14.52, 22.14], [-5.48, 9.05, 22.17], [-0.02, 3.62, 22.15], [1.82, 5.43, 22.17], [-0.0, 10.83, 6.73], [1.82, 12.64, 6.55], [-0.0, 14.46, 6.73], [1.82, 9.01, 6.55], [1.82, 12.64, 9.17], [-0.0, 14.46, 9.25], [1.82, 9.02, 9.17], [-0.0, 10.83, 9.25], [0.0, 14.46, 11.82], [1.82, 9.01, 11.82], [0.0, 10.83, 11.82], [1.82, 12.64, 11.82], [1.82, 9.03, 14.39], [0.0, 10.84, 14.39], [1.82, 12.66, 14.39], [0.0, 14.48, 14.39], [0.0, 10.86, 16.97], [1.82, 12.68, 16.97], [0.0, 14.49, 16.97], [1.82, 9.05, 16.97], [1.82, 12.67, 19.58], [0.0, 14.48, 19.56], [1.82, 9.04, 19.57], [-0.0, 10.85, 19.56], [0.01, 7.26, 22.14], [1.84, 9.06, 22.13], [0.02, 10.89, 22.14], [1.83, 12.69, 22.15], [3.64, 10.83, 6.73], [-1.82, 5.38, 6.55], [-3.65, 7.2, 6.73], [5.47, 9.01, 6.55], [-1.82, 5.38, 9.17], [-3.65, 7.2, 9.25], [5.47, 9.02, 9.17], [3.65, 10.83, 9.25], [-3.65, 7.2, 11.82], [5.47, 9.01, 11.82], [3.65, 10.83, 11.82], [-1.82, 5.38, 11.82], [5.47, 9.03, 14.39], [3.65, 10.84, 14.39], [-1.82, 5.4, 14.39], [-3.65, 7.21, 14.39], [3.65, 10.86, 16.97], [-1.82, 5.41, 16.97], [-3.65, 7.23, 16.97], [5.47, 9.05, 16.97], [-1.82, 5.41, 19.58], [-3.65, 7.23, 19.57], [5.47, 9.04, 19.57], [3.65, 10.86, 19.55], [3.65, 7.24, 22.12], [5.45, 9.06, 22.13], [3.64, 10.89, 22.1], [-1.83, 5.42, 22.15], [-2.95, 4.92, 34.37], [-3.73, 6.37, 31.98], [-4.5, 4.92, 29.62], [-2.85, 4.93, 27.28], [-3.63, 6.39, 24.95], [-0.52, 3.47, 34.37], [-1.3, 4.92, 31.98], [-2.07, 3.47, 29.62], [-0.44, 3.47, 27.21], [-1.19, 4.91, 24.82], [1.91, 2.02, 34.37], [1.14, 3.47, 31.98], [0.36, 2.02, 29.62], [1.99, 2.01, 27.27], [1.23, 3.47, 24.9], [1.91, 10.73, 34.37], [1.14, 12.18, 31.98], [0.36, 10.73, 29.62], [1.99, 10.73, 27.26], [1.23, 12.17, 24.84], [4.34, 9.28, 34.37], [3.57, 10.73, 31.98], [2.79, 9.28, 29.62], [4.44, 9.27, 27.29], [3.67, 10.73, 24.99], [-0.52, 0.57, 34.37], [-1.3, 2.02, 31.98], [5.22, 7.83, 29.62], [-0.44, 0.57, 27.22], [-1.19, 2.03, 24.82], [-5.38, 6.37, 34.37], [-6.16, 7.83, 31.98], [0.36, 13.64, 29.62], [-5.3, 6.37, 27.26], [-6.06, 7.81, 24.87], [-0.52, 9.28, 34.37], [-1.3, 10.73, 31.98], [-2.07, 9.28, 29.62], [-0.43, 9.28, 27.24], [-1.2, 10.73, 24.89], [1.91, 7.83, 34.37], [1.14, 9.28, 31.98], [0.36, 7.83, 29.62], [1.99, 7.83, 27.26], [1.23, 9.29, 24.83], [4.34, 6.37, 34.37], [3.57, 7.83, 31.98], [2.79, 6.38, 29.62], [4.44, 6.36, 27.27], [3.67, 7.82, 24.97], [-0.52, 12.18, 34.37], [6.0, 6.37, 31.98], [-2.07, 12.18, 29.62], [-0.43, 12.19, 27.24], [6.1, 6.39, 24.85], [-0.52, 6.37, 34.37], [-1.3, 7.83, 31.98], [-2.07, 6.38, 29.62], [-0.43, 6.37, 27.22], [-1.2, 7.81, 24.87], [1.91, 4.92, 34.37], [1.14, 6.37, 31.98], [0.36, 4.92, 29.62], [1.99, 4.93, 27.27], [1.23, 6.4, 24.85], [-2.95, 10.73, 34.37], [3.57, 4.92, 31.98], [2.79, 3.47, 29.62], [-2.86, 10.73, 27.25], [3.66, 4.91, 24.9], [-2.95, 7.83, 34.37], [-3.73, 9.28, 31.98], [-4.5, 7.83, 29.62], [-2.86, 7.84, 27.26], [-3.63, 9.28, 24.88]], "largest_force_eV_per_A": 0.044}, "notes_on_the_results": {"known_limit": "Against measurements of liquid metals on crystals with a gap, this method's works of separation did worse than predicting no change. They are those of ideal, clean faces, and can be many times the measured ones, above all on diamond, SiC and nitrides. Our DFT code often warns that a k-mesh, which is shifted off Γ, lacks the crystal's symmetry. For 107 bulk crystals with that warning, the HSE06 gaps were within 0.1 eV of VASP's. Its effect on the slabs is untested. "}, "run_times": ["structure search with the learned potential PET-MAD and D3 (187 atoms): 180 s on 16 vCPUs (AMD EPYC).", "r²SCAN+rVV10 potentials and edges of a bulk crystal in our DFT code (4 atoms): 8 s on 16 vCPUs (AMD EPYC).", "HSE06 band edges of a bulk crystal in our DFT code (4 atoms): 10 s on 16 vCPUs (Intel Xeon).", "r²SCAN+rVV10 relaxation of a slab in our DFT code, 3 runs (75 to 187 atoms): 42 to 1,470 s each on 16 vCPUs (AMD EPYC, Intel Xeon).", "r²SCAN+rVV10 single point of a slab in our DFT code, 3 runs (75 to 187 atoms): 38 to 413 s each on 16 vCPUs (AMD EPYC)."]}